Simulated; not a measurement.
{"formula": "GaW4S8", "space_group": "F-43m", "property": "orbital make-up of the electronic states", "method": {"name": "r²SCAN, with Löwdin's projections of the states", "program": "our DFT code", "known_error": "In our tests on 61 crystals, our DFT code and VASP agreed within 0.05 eV on a centre and 1 point on a share nine times in ten, but another choice of orbitals often changes a share by 10 to 60% of itself, and typically moves a centre by 0.1 eV, or by 0.3 for an early metal's d and 0.7 for a metal's p."}, "notes": ["Our DFT code projects the states on free atoms' orbitals, made orthogonal by Löwdin's method, and our own script averages over energy, so counts and shares are approximate.", "A shell's centre is the mean energy of the middle 80% of its filled states, over all its element's atoms, and its marks are the means around their 10% and 90% points. Its count includes its share of the bonds, so a formally empty shell has one too.", "Energies are from the Fermi level, and states are counted down to −17 eV. A shell may have gaps between its marks, so its centre is a mean and needn't be a level. Weight in a distant band can pull a mark far out, and the centre too.", "Densities of states are of both spins, and are converged to about 5%, except beside narrow peaks and in dips. Those at the Fermi level are averaged over about 0.1 eV, so beside a steep edge they take in its tail.", "The rest of the states lies in shells that aren't named, such as most elements' outer s, or in no orbital, as between the atoms. Most metals' empty p shells aren't projected on, so their neighbours' counts and shares take in part of that weight.", "These states are calculated without spin–orbit coupling, which would split W 5d."], "caution": "The crystal's structure or ground state is in some doubt; see the notes after the results.", "values": {"filled_shells": {"Ga 4s": {"electrons_per_atom": 1.0, "centre_eV": -9.09, "lower_mark_eV": -14.9, "upper_mark_eV": -4.7}, "Ga 4p": {"electrons_per_atom": 1.7, "centre_eV": null, "lower_mark_eV": null, "upper_mark_eV": -2.5}, "W 5d": {"electrons_per_atom": 4.9, "centre_eV": -3.26, "lower_mark_eV": null, "upper_mark_eV": -0.3}, "S 3p": {"electrons_per_atom": 4.4, "centre_eV": -4.34, "lower_mark_eV": -6.7, "upper_mark_eV": -2.3}}, "states_at_the_fermi_level_per_eV_per_atom": 0.63, "mean_states_per_eV_per_atom_in_ranges_from_the_fermi_level": {"−1.5 to 0 eV": 0.43, "−0.3 to 0 eV": 0.78, "0 to 0.3 eV": 0.25, "0 to 1.5 eV": 0.076}, "shares_at_the_fermi_level_percent": {"W 5d": 79, "S 3p": 15, "Ga 4p": 1, "the rest": 5}, "states_at_the_fermi_level_per_eV_per_atom_of_its_element": {"Ga 4s": 0.01, "Ga 4p": 0.061, "W 5d": 1.61, "S 3p": 0.15}}, "structure": {"cell": {"a": 9.762}, "sites": [["Ga", "4a", 0, 0, 0], ["W", "16e", 0.3981, 0.3981, 0.3981], ["S", "16e", 0.1355, 0.1355, 0.1355], ["S", "16e", 0.6344, 0.6344, 0.6344]], "relaxed_in": "r²SCAN", "starting_structure": "a guess, made by putting other elements into another crystal's structure, and relaxing or resizing it with learned potentials"}, "ground_state": {"method": "r²SCAN", "program": "our DFT code", "energy_above_hull_meV_per_atom": 76, "magnetic_order": "ferromagnetic"}, "notes_on_the_results": {"notes": ["Part of Ga 4p lies far down, among the s bands, which pull its lower mark down to −14.5 eV, and can pull its centre too, which comes out at −7.85 eV, so neither is given as a value.", "Part of W 5d lies far down, among the s bands, which pull its lower mark down to −8.6 eV, so that isn't given as a value.", "Within 1.5 eV of the Fermi level the density of states, per eV and atom and averaged over about 0.1 eV, is highest (0.91) at −0.25 eV. It stays above half of that from −0.42 to +0.08 eV. Unaveraged, it is under 0.002, as in a gap or a very light band, from about +0.18 to +1.28 eV.", "The remaining notes are on the crystal's structure and ground state.", "DFT often gives a metal weak moments that the real one lacks, so this one's may not be real.", "The ground state's Fermi level lies about 0.1 eV below a gap of about 1.2 eV, with 1 hole between them for every 13 atoms."]}, "run_times": {"this_property": ["Our DFT code, r²SCAN single point with density of states (13 atoms, 7×7×7 k-mesh, 12×12×12 k-mesh for the density of states, spin-polarised): 66 s on 16 vCPUs (Intel Xeon)."]}}